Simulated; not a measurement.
{"formula": "Sc4AgZn3", "space_group": "P4/mmm", "property": "Bader charges", "method": {"name": "r²SCAN, with Bader's analysis of the density", "program": "our DFT code", "known_error": "In our tests on over 100 crystals, our DFT code's and VASP's mean charges of an element differed by 0.01 e in the median, and by about 0.3 e at most, in perchlorates, where our DFT code's match a calculation with all the electrons."}, "notes": ["Sites are numbered by element in the order of the structure's list, and are given only where an element's atoms differ by 0.05 e or more.", "A Bader charge is not an oxidation state: in a salt it's usually smaller, and in an alloy it also counts how the atoms share the space.", "Our own script averages the atoms' charges, and gives any maximum of the density on a bond between two like atoms of a non-metal or metalloid to those atoms.", "Electrons between the atoms, as in an electride, count as an atom's unless the density has a maximum there."], "structure": {"cell": {"a": 3.35, "c": 13.418}, "sites": [["Sc", "2g", 0, 0, 0.1309], ["Sc", "2g", 0, 0, 0.377], ["Ag", "1c", 0.5, 0.5, 0], ["Zn", "1d", 0.5, 0.5, 0.5], ["Zn", "2h", 0.5, 0.5, 0.2549]], "relaxed_in": "r²SCAN", "starting_structure": "a guess, made by putting other elements into a known structure and scaling its cell"}, "values": {"mean_charges_e": {"Sc": 1.47, "Ag": -1.54, "Zn": -1.45}, "charges_of_unlike_sites_e": {"Sc1": 1.5, "Sc2": 1.44}, "mean_basin_volumes_Å3": {"Sc": 12.3, "Ag": 27.4, "Zn": 24.7}}, "ground_state": {"method": "r²SCAN", "program": "our DFT code", "energy_above_hull_meV_per_atom": 0, "magnetic_order": "none"}, "run_times": {"this_property": ["Our DFT code, r²SCAN single point with Bader charges (8 atoms, 576 k-points): 29 s on 4 vCPUs (Intel Xeon)."]}}